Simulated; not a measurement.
{"property": "segregation of a dopant, solute or vacancy to a planar fault", "host": "Cu", "host_structure": "fcc", "fault": "top of the slip by 1/6[1 1 -2] on (1 1 1)", "guest": "Te on a site of Cu", "series": ["Guests on sites of Cu at the top of the slip by 1/6[1 1 -2] on (1 1 1) in fcc Cu"], "definition": "A segregation energy is that of the cell with the guest at a site, less that with it at the reference, 11.4 Å from the fault's middle. A negative one means that the fault binds the guest. The crystal has slipped by 0.53 of the vector, where its energy is highest, so a negative one lowers the barrier to slip.", "method": "r²SCAN, with plane waves and PAW, in a fixed periodic cell of 132 sites, in which the faults lie 23 Å apart and the guest 8.8 Å from its images. The learned potential PET-MAD, which knows no charge, relaxed 15 starts, with the guest or its neighbours pushed off each site. r²SCAN relaxed every atom, from each ideal site, keeping each start's symmetry, with each atomic plane's centre held sideways. The plane waves faded out smoothly about a cutoff of 450 eV, with Gaussian smearing of 0.2 eV, and energies are taken to zero width. It was relaxed on 4×4×1 k-points, and its energy is on 7×7×2. The DFT code's search for lower electronic states ran on each final structure, on the coarser mesh, and included magnetic ones. PBEsol and RPBE repeated the main sites as single points on r²SCAN's structures, at 360 and 360 eV. The structures were scaled by 0.997 for PBEsol and 1.027 for RPBE, which brings the pure host to that functional's own volume. There is no spin–orbit coupling, and no vibration or temperature. Neighbours are listed out to 3.08 Å, or to 1.22 times the nearest one's distance if that is more.", "known_errors": "These segregation energies haven't been checked against measurements. Wider or longer cells, or denser k-meshes, moved the energies of ten substitutional solutes in nonmagnetic elemental metals by 0.005 eV (5%) on average, and at most by 0.02. Larger cells weren't tried in compounds. A search with three times the starts and no symmetry changed one of 13 cases drawn at random, none of them an interstitial, by over 0.01 eV. That was Ni in TiN, by 0.06, which can leave its site in several directions. A metal's expansion is an estimate, corrected by the finer mesh's stress and a guessed stiffness, and can differ by 0.05 Å from its relaxed structure's.", "segregation_energy_on_the_site_nearest_the_fault's_middle_eV": {"r2SCAN": -0.218, "PBEsol": -0.218, "RPBE": -0.182}, "agreement": "The methods agree on the sign. They span 0.036, or 17% of their mean size.", "sites": [{"height_ang": -1.06, "segregation_energy_eV": {"r2SCAN": -0.218, "PBEsol": -0.218, "RPBE": -0.182}, "r2SCAN": {"without_the_guest": {"neighbours_ang": "2 Cu at 2.471, 9 Cu at 2.529, 1 Cu at 3.018, 1 Cu at 3.081", "bader_charge_e": 0.0}, "neighbours_ang": "2 Cu at 2.590, 2 Cu at 2.601, 2 Cu at 2.629, 2 Cu at 2.641, 1 Cu at 2.659, 2 Cu at 2.668, 1 Cu at 3.053, 1 Cu at 3.132", "move_off_the_site_ang": 0.04, "bader_charge_e": -0.15, "segregation_on_the_coarser_mesh_eV": -0.211}}, {"height_ang": -3.13, "segregation_energy_eV": {"r2SCAN": -0.052, "PBEsol": -0.054, "RPBE": -0.039}, "r2SCAN": {"without_the_guest": {"neighbours_ang": "12 Cu at 2.529", "bader_charge_e": 0.0}, "neighbours_ang": "4 Cu at 2.616, 2 Cu at 2.621, 2 Cu at 2.648, 1 Cu at 2.654, 3 Cu at 2.660", "move_off_the_site_ang": 0.02, "bader_charge_e": -0.15, "segregation_on_the_coarser_mesh_eV": -0.057}}, {"height_ang": -5.19, "segregation_energy_eV": {"r2SCAN": -0.007}, "r2SCAN": {"without_the_guest": {"neighbours_ang": "12 Cu at 2.528", "bader_charge_e": 0.0}, "neighbours_ang": "6 Cu at 2.618, 6 Cu at 2.650", "move_off_the_site_ang": 0.0, "bader_charge_e": -0.15, "segregation_on_the_coarser_mesh_eV": -0.011}}, {"height_ang": -9.32, "segregation_energy_eV": {"r2SCAN": -0.001}, "r2SCAN": {"without_the_guest": {"neighbours_ang": "12 Cu at 2.528", "bader_charge_e": 0.0}, "neighbours_ang": "6 Cu at 2.619, 6 Cu at 2.650", "move_off_the_site_ang": 0.0, "bader_charge_e": -0.15, "segregation_on_the_coarser_mesh_eV": -0.004}}, {"height_ang": -11.39, "role": "the reference", "stands_at_eV": 0.0, "r2SCAN": {"without_the_guest": {"neighbours_ang": "12 Cu at 2.528", "bader_charge_e": 0.0}, "neighbours_ang": "6 Cu at 2.618, 6 Cu at 2.650", "move_off_the_site_ang": 0.0, "bader_charge_e": -0.15}}], "change_in_the_fault's_energy_for_each_percent_of_those_sites_mJ_per_m2": {"about": "It's an estimate for dilute guests spread at random, with no segregation. One part sums the energies on the 6 atomic planes of Cu nearest the fault, and is uncertain by about 0.9, from the reference alone. The other is from the fault's own stress, as each per cent changes the lattice by +0.389%, taken as alike along all axes.", "r2SCAN": -12.8, "its_parts": {"from_the_sites": -16.0, "from_the_lattice": 3.2}}, "relaxation_volume_at_the_reference_from_the_cell's_pressure_r2SCAN_ang3": 13.4, "clean_fault_r2SCAN": {"energy_mJ_per_m2": 187, "expansion_along_the_normal_ang": 0.06, "volume_for_each_site_ang3": 11.46}, "perfect_crystal_r2SCAN": {"space_group": "Fm-3m (225)", "unstrained_cell_to_which_the_indices_refer": {"a_ang": 3.576, "b_ang": 3.576, "c_ang": 3.576, "alpha": 90.0, "beta": 90.0, "gamma": 90.0}, "bulk_modulus_at_fixed_shape_and_sites_GPa": 162}, "structures_r2SCAN": {"about": "The atoms are those nearest the guest, in Å from it, with z along the fault's normal.", "cell_ang": [[7.585, -4.379, 0.0], [0.0, 8.759, 0.0], [-0.594, -0.343, 22.775]], "at_a_height_of_-1.06_ang": ["Te 0.000 0.000 0.000", "Cu -0.607 1.163 2.234", "Cu 0.704 -1.107 2.234", "Cu 1.316 -2.243 -0.016", "Cu -1.285 2.261 -0.016", "Cu -1.326 -2.269 -0.039", "Cu -2.628 -0.014 -0.039", "Cu 1.337 2.277 -0.039", "Cu 2.640 0.020 -0.039", "Cu -1.301 -0.751 -2.193", "Cu 0.012 1.515 -2.197", "Cu 1.318 -0.747 -2.197", "Cu -1.883 -1.087 2.144", "Cu 1.977 1.141 2.145", "Cu 0.009 -2.923 -2.126", "Cu -2.527 1.469 -2.126", "Cu 2.547 1.470 -2.139", "Cu -0.587 -3.266 2.115", "Cu -3.122 1.124 2.115", "Cu 3.214 -1.070 2.117", "Cu 0.681 3.319 2.117", "Cu -0.594 -0.343 4.218", "Cu -1.857 3.320 2.128", "Cu 1.947 -3.268 2.128", "Cu 0.013 -4.371 -0.032", "Cu -3.779 2.197 -0.032", "Cu -3.788 -2.187 -0.044", "Cu -1.254 3.663 -2.119", "Cu 2.545 -2.917 -2.119", "Cu 3.814 -0.732 -2.127"], "at_the_reference": ["Te 0.000 0.000 0.000", "Cu 1.309 2.268 0.000", "Cu 2.618 0.000 0.000", "Cu -1.309 -2.268 0.000", "Cu -2.618 0.000 0.000", "Cu 1.309 -2.268 0.000", "Cu -1.309 2.268 0.000", "Cu -1.312 -0.758 -2.174", "Cu -1.312 0.758 2.174", "Cu -0.001 1.515 -2.174", "Cu 0.001 -1.515 2.174", "Cu 1.312 -0.758 -2.174", "Cu 1.312 0.758 2.174", "Cu -2.538 -1.465 2.102", "Cu 2.538 1.465 -2.102", "Cu 2.539 -1.466 2.102", "Cu 0.000 -2.931 -2.102", "Cu 0.000 2.931 2.102", "Cu -2.539 1.466 -2.102", "Cu 3.793 2.190 0.000", "Cu 0.000 4.379 0.000", "Cu 3.793 -2.190 0.000", "Cu 3.805 -0.734 -2.091", "Cu -2.539 2.928 2.091", "Cu -1.266 3.663 -2.091", "Cu -1.266 -3.662 2.091", "Cu 1.266 3.662 -2.091", "Cu 1.266 -3.663 2.091", "Cu 2.539 -2.928 -2.091", "Cu -3.805 0.734 2.091"]}, "run_times": ["r²SCAN relaxation of the perfect crystal, in the DFT code (1 atoms): 12 s on 8 vCPUs (AMD EPYC).", "r²SCAN single points of the perfect crystal, in the DFT code (11 atoms): 170 s on 8 vCPUs (AMD EPYC).", "r²SCAN relaxations and single points along a slip, in the DFT code, 2 runs (11 atoms): 108 to 1,056 s each on 16 vCPUs (AMD EPYC).", "a search of a guest's sites and forms on the learned potential PET-MAD (132 atoms): 63 s on 16 vCPUs (AMD EPYC).", "r²SCAN runs of the wide cell without a guest, in the DFT code, 2 runs (132 atoms): 125 to 477 s each on 16 vCPUs (AMD EPYC).", "r²SCAN relaxation and single point of a guest at one site, in the DFT code, 5 runs (132 atoms): 983 to 1,402 s each on 16 vCPUs (AMD EPYC).", "PBEsol search for the perfect crystal's volume, in the DFT code (1 atoms): 4 s on 8 vCPUs (AMD EPYC).", "PBEsol single points on r²SCAN's structures, in the DFT code, 3 runs (132 atoms): 321 to 488 s each on 16 vCPUs (AMD EPYC).", "RPBE search for the perfect crystal's volume, in the DFT code (1 atoms): 6 s on 8 vCPUs (AMD EPYC).", "RPBE single points on r²SCAN's structures, in the DFT code, 3 runs (132 atoms): 293 to 640 s each on 16 vCPUs (AMD EPYC)."]}